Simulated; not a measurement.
{"series": "Pairs of Ag on a site of Zn with a defect on a site of O in wurtzite ZnO, at the charge +2", "what_changes": "the partner", "about": "These values are gathered from the members' own records, and the series may have further members that aren't given here. A pair of members is compared in the methods that have both. The methods disagree on it if two put it in opposite orders, each by more than any stated margin, and it's otherwise too close to tell if one is within that margin. Signs are counted likewise. A percentage is null where the mean size is within the margin. Agreement between methods doesn't show that they're right.", "quantities": [{"quantity": "the relaxation volume with the Fermi level tied to the conduction band's edge, in Å³", "methods_and_checks": ["Plane-wave PAW DFT, from supercells' stresses, with each method on its own lattice. Against measurements, and as a share of their mean size, HSE06 missed the volumes of 12 dopants in Si, Ge, GaAs and diamond by 20% on average, the pressure shifts of 16 levels in Si, Ge, GaAs and InP by 19%, and the traceless dipoles of 6 defects in Si and diamond by 26%, with every clear sign right. Most of those levels' shifts are largely the band's own. No other host was checked, and so no oxide or nitride."], "members": [{"member": "N on a site of O", "HSE06": 30.3, "DD-r²SCAN": 28.5, "r²SCAN": 25.7}, {"member": "a vacancy of O", "HSE06": 22.9, "DD-r²SCAN": 21.8, "HSEsol": 21.6}], "agreement": {"margin": 0.7, "all methods": {"on_each_member's_sign": {"agree": 2, "disagree": 0}, "on_each_pair's_order": {"agree": 1, "disagree": 0}}, "DD-r²SCAN against HSE06": {"on_each_member's_sign": {"agree": 2, "disagree": 0}, "on_each_pair's_order": {"agree": 1, "disagree": 0}, "mean_difference": -1.45, "mean_absolute_difference_as_percent_of_the_mean_size": 5.5, "mean_absolute_difference_in_changes_between_members_as_percent_of_their_mean_size": 9.5}}}]}